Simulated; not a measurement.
{"series": "Adsorption of HCOOH on NHx-ended nitrides", "what_changes": "the nitride", "about": "These values are gathered from the members' own records, and the series may have further members that aren't given here. A pair of members is compared in the methods that have both. The methods disagree on it if two put it in opposite orders, each by more than any stated margin, and it's otherwise too close to tell if one is within that margin. Signs are counted likewise. A percentage is null where the mean size is within the margin. Agreement between methods doesn't show that they're right.", "quantities": [{"quantity": "adsorption energy, in eV", "methods_and_checks": ["Plane-wave PAW DFT, with one adsorbate in a periodic slab's cell. A learned potential proposed the poses, r²SCAN+rVV10 relaxed the best, and the other functionals took its lowest structure, which they relaxed again on metals and left as it was elsewhere, so another form may be lower in them. Each value is for the lowest structure found in which the adsorbate stays whole, counted from the clean slab and the free adsorbate, and is negative for binding. A member that reacted in every start, or in effect in its lowest structure, is missing. Reactions weren't searched for and no barrier was calculated, so a member with no remark on a lower product may be only metastable too. Members can also differ in their cell, as each one's coverage shows, and unlike surfaces in their slab's thickness and in how fully they're ended."], "members": [{"member": "AlN(0001), with NH₂ on three in four of the top Al atoms and NH₃ on the rest", "note": "1.0 per nm²; hydrogen-bonded; the search also met a lower product of a reaction, at -0.97 eV in r²SCAN+rVV10; its class is unchecked against measurements", "r²SCAN+rVV10": -0.64, "rev-vdW-DF2": -0.56, "RPBE-D3": -0.57, "HSE06-D3": -0.6, "ωB97M-V": -0.56}, {"member": "β-Si₃N₄(0001) with 6.0 NH₂ and 6.0 NH per nm²", "note": "0.7 per nm²; hydrogen-bonded; its class is unchecked against measurements", "r²SCAN+rVV10": -0.76, "rev-vdW-DF2": -0.7, "RPBE-D3": -0.74, "HSE06-D3": -0.74, "ωB97M-V": -0.65}, {"member": "TiN(111), with a full layer of NH in the places of the next N", "note": "1.1 per nm²; hydrogen-bonded; its class is unchecked against measurements", "r²SCAN+rVV10": -0.57, "rev-vdW-DF2": -0.49, "vdW-DF2": -0.38}, {"member": "GaN(0001), with NH₂ on three in four of the top Ga atoms and NH₃ on the rest", "note": "1.0 per nm²; hydrogen-bonded; the search also met a lower product of a reaction, at -0.88 eV in r²SCAN+rVV10; its class is unchecked against measurements", "r²SCAN+rVV10": -0.64, "rev-vdW-DF2": -0.55, "RPBE-D3": -0.56, "HSE06-D3": -0.6, "ωB97M-V": -0.55}, {"member": "θ-TaN(0001), with a full layer of NH in the places of the next N", "note": "1.1 per nm²; hydrogen-bonded; its class is unchecked against measurements", "r²SCAN+rVV10": -0.54, "rev-vdW-DF2": -0.44, "vdW-DF2": -0.37}], "agreement": {"margin": 0.05, "all methods": {"on_each_member's_sign": {"agree": 5, "disagree": 0}, "on_each_pair's_order": {"agree": 8, "disagree": 0, "too_close_to_tell": 2}}, "rev-vdW-DF2 against r²SCAN+rVV10": {"on_each_member's_sign": {"agree": 5, "disagree": 0}, "on_each_pair's_order": {"agree": 8, "disagree": 0, "too_close_to_tell": 2}, "mean_difference": 0.082, "mean_absolute_difference_as_percent_of_the_mean_size": 13.0, "mean_absolute_difference_in_changes_between_members_as_percent_of_their_mean_size": 17.6}, "RPBE-D3 against r²SCAN+rVV10": {"on_each_member's_sign": {"agree": 3, "disagree": 0}, "on_each_pair's_order": {"agree": 2, "disagree": 0, "too_close_to_tell": 1}, "mean_difference": 0.0567, "mean_absolute_difference_as_percent_of_the_mean_size": 8.3, "mean_absolute_difference_in_changes_between_members_as_percent_of_their_mean_size": 50.0}, "HSE06-D3 against r²SCAN+rVV10": {"on_each_member's_sign": {"agree": 3, "disagree": 0}, "on_each_pair's_order": {"agree": 2, "disagree": 0, "too_close_to_tell": 1}, "mean_difference": 0.0333, "mean_absolute_difference_as_percent_of_the_mean_size": 4.9, "mean_absolute_difference_in_changes_between_members_as_percent_of_their_mean_size": 16.7}, "ωB97M-V against r²SCAN+rVV10": {"on_each_member's_sign": {"agree": 3, "disagree": 0}, "on_each_pair's_order": {"agree": 2, "disagree": 0, "too_close_to_tell": 1}, "mean_difference": 0.0933, "mean_absolute_difference_as_percent_of_the_mean_size": 13.7, "mean_absolute_difference_in_changes_between_members_as_percent_of_their_mean_size": 25.0}, "vdW-DF2 against r²SCAN+rVV10": {"on_each_member's_sign": {"agree": 2, "disagree": 0}, "on_each_pair's_order": {"agree": 0, "disagree": 0, "too_close_to_tell": 1}, "mean_difference": 0.18, "mean_absolute_difference_as_percent_of_the_mean_size": 32.4, "mean_absolute_difference_in_changes_between_members_as_percent_of_their_mean_size": null}}}]}